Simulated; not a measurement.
{"reaction": "Ti(CH3CH(CH3)O)4 + Si2H6 → TiH(CH3CH(CH3)O)3 + CH3CH(CH3)OSiH2SiH3", "what": "Exchange of ligands in the gas: CH3CH(CH3)O on Ti changes places with H on the Si of Si2H6.", "abbreviations": {"CH3CH(CH3)O": "isopropoxide"}, "about": "One reaction of two uncharged molecules in the gas. The first is a precursor for atomic layer or chemical vapour deposition, a fragment of one or the product of its earlier exchanges, and the other a co-reactant, etchant, by-product or radical that it may meet. Such reactions run where doses overlap, and are only analogues of those on a surface. The reaction was listed by rule, so the same pair may react faster in another way, and its molecules may never have been made. Each is taken as a monomer, though some, such as BH3 and many of Al's, dimerise. Formulas show which atoms are joined, and no multiple bonds.", "method": {"program": "PySCF 2.15.1, in Gaussian basis sets with density fitting. Elements beyond Kr have scalar-relativistic core potentials, and lighter ones no relativity.", "search": "The learned potential OrbMol-v2 searched each molecule's shapes, conformers and spins. It sought the path from random guesses with the bonds half made, and by drawing the free molecules together, and followed each saddle down on both sides. Isomers of one complex are taken to interconvert freely.", "structures": "The lowest few forms of each molecule and the lowest path's saddles were relaxed in ωB97X-D3(BJ), in def2-TZVP with def2-SVP on C and H. So were that path's intermediates, and the reactants' complex and the deepest one where the potential binds them by over 34 kJ/mol, in one whole spin. That functional also gave the harmonic vibrations (by finite differences), the dipoles, the Mayer bond orders and the Hirshfeld charges, whose free atoms are spherical, spin-restricted Hartree–Fock ones.", "energies": "Single points on those structures in def2-TZVPD, with no counterpoise correction. ωB97M-V is the main method, and each molecule has the spin that is lowest in it. Open shells are unrestricted, and so is a singlet saddle, pair's complex or molecule with a partly filled d shell, where ωB97X-D3(BJ) finds that lower. Those states were tested for stability only in that functional, from which the others start. The d⁰ molecules of Cr, Ru and Os were tested too, unless a doubt says otherwise, but are taken as open shells only where all four functionals prefer that by 8 kJ/mol or more, since exact exchange favours it. Other singlet molecules are restricted and untested. r²SCAN has no exact exchange, and usually puts barriers too low. Spin–orbit coupling is left out, but for the levels of free O, OH and halogen atoms, which are from separate first-order PBE0 runs in our DFT code.", "thermal_terms": "Ideal gases at 1 bar, of rigid rotors with unscaled harmonic vibrations, each in one conformer. The entropy of modes under about 100 cm⁻¹ is damped by Grimme's formula. All the methods share these terms.", "rates": "Transition-state theory from the free reactants over each saddle, with Eckart's tunnelling. That is in series with their meeting, as hard spheres 5 Å across, and with the products' parting, by detailed balance with such a meeting (or for a single product, with its falling apart at kT/h). They're forward rates, in the limit of high pressure, with any complex in a steady state. An error of 10 kJ/mol changes one eightfold at 300 °C. The shared entropies' error can be tenfold too, and isn't in the spread."}, "known_errors": ["Against measurements on small molecules, ωB97M-V missed three of our five marks. Its reaction enthalpies are off by 7 kJ/mol on average (8%) in 27 cases with no transition metal, which passed, and by 20 (24%) in 14 with one, which missed. Its 16 rates of abstraction are off threefold on average, which passed. Its 12 other rates are off twentyfold, and their changes between like cases by 106%, which missed. The worst are its only two of transition metals: Ti(NMe2)4 with NH3 is ten million times too slow, for no known reason, and Fe(CO)4 with H2, which changes spin, 20,000 times too fast. Its 20 activation energies are off by 7 kJ/mol (42%), which missed. In that order CCSD(T), which lacks that Ti case, is off by 6%, 16%, elevenfold, eightfold and 21%. Four more cases have no calculated rate. Nearly all the rates are of silanes and germanes, and none is of Mo, W, Ru, Rh or Ir, nor of an exchange between centres, a silylation, an addition to an oxo or a transfer of O.", "In 47 random cases with a rate, most of them small, a separate search from other random starts gave one over ten times higher in 1 (2%), by 300,000 times, and over ten times lower in 2.", "DFT refines only the potential's lowest saddle for a stage, unless that fails. "], "molecules": {"Ti(CH3CH(CH3)O)4": {"spin": "singlet", "reacting_bonds": ["Ti–O 1.80 Å, order 0.97"], "dipole_D": 1.96, "symmetry_number": 1}, "Si2H6": {"spin": "singlet", "reacting_bonds": ["Si–H 1.49 Å, order 0.95"], "charges_e": ["Si +0.20"], "dipole_D": 0.0, "symmetry_number": 6}, "TiH(CH3CH(CH3)O)3": {"spin": "singlet", "reacting_bonds": ["Ti–H 1.70 Å, order 0.95"], "dipole_D": 3.46, "symmetry_number": 1}, "CH3CH(CH3)OSiH2SiH3": {"spin": "singlet", "reacting_bonds": ["Si–O 1.65 Å, order 1.14"], "charges_e": ["Si +0.29"], "dipole_D": 1.29, "symmetry_number": 1}}, "reaction_enthalpy_at_298_K_kJ_mol": {"ωB97M-V": 65.0, "PW6B95-D3(BJ)": 73.0, "PBE0-D3(BJ)": 74.5, "r²SCAN-D4": 79.7, "range": "14.7 kJ/mol, 20% of their mean size", "signs": "agree"}, "of_which_zero_point_kJ_mol": 0.8, "reaction_entropy_at_298_K_J_mol_K": 32.4, "ωB97M-V_reaction_free_energy_at_1_bar_kJ_mol": {"100 °C": 52.6, "200 °C": 49.1, "300 °C": 45.5, "400 °C": 41.9}, "paths": [{"whole_spin": "singlet", "tries": 248, "path": "The lowest found. A lower one may exist.", "stages": [{"saddle_between": "the reactants' complex and the products' complex, by descents on the potential, whose saddle is like this one", "imaginary_mode_cm-1": "153i", "enthalpy_over_the_free_reactants_at_298_K_kJ_mol": {"ωB97M-V": 41.9, "PW6B95-D3(BJ)": 36.3, "PBE0-D3(BJ)": 38.1, "r²SCAN-D4": 43.8, "range": "7.5 kJ/mol, 19% of their mean size", "signs": "agree"}, "of_which_zero_point_kJ_mol": 9.9, "entropy_at_298_K_J_mol_K": -199.1, "parting": ["Ti–O 1.99 Å, order 0.43", "Si–H 1.59 Å, order 0.61"], "forming": ["Ti–H 1.94 Å, order 0.30", "Si–O 1.86 Å, order 0.60"], "other_bonds_between_the_two": ["Ti–Si 2.94 Å, order 0.14"], "charge_on_the_first_reactants_atoms_e": 0.19, "structure_Å": "Ti 0.00 0.00 0.00; C -0.22 -0.63 3.60; H -0.67 -0.84 4.58; H -0.18 -1.57 3.02; H 0.81 -0.27 3.76; C -1.03 0.41 2.83; H -1.04 1.36 3.41; C -2.47 -0.04 2.58; H -2.99 -0.21 3.54; H -3.02 0.73 2.02; H -2.47 -0.97 2.00; O -0.38 0.70 1.60; C -2.06 3.11 0.01; H -2.93 2.66 -0.50; H -2.26 4.18 0.16; H -1.95 2.64 1.00; C -0.80 2.92 -0.81; H -0.92 3.41 -1.79; C 0.45 3.46 -0.13; H 1.34 3.28 -0.76; H 0.36 4.55 0.02; H 0.60 2.98 0.84; O -0.63 1.52 -1.12; C 3.20 -1.42 1.27; H 2.44 -1.48 2.08; H 4.20 -1.48 1.73; H 3.07 -2.29 0.61; C 3.03 -0.13 0.48; H 3.77 -0.11 -0.33; C 3.19 1.12 1.34; H 3.09 2.02 0.73; H 4.19 1.13 1.82; H 2.43 1.14 2.13; O 1.76 -0.12 -0.14; C -1.83 -3.75 0.16; H -1.99 -4.69 -0.40; H -2.81 -3.27 0.31; H -1.40 -4.00 1.14; C -0.89 -2.82 -0.61; H -1.34 -2.57 -1.58; C 0.49 -3.43 -0.84; H 1.13 -2.72 -1.38; H 0.41 -4.35 -1.44; H 0.96 -3.68 0.12; O -0.77 -1.61 0.13; Si 2.10 0.95 -3.13; H 2.79 1.85 -2.16; H 2.73 -0.39 -3.03; H 2.41 1.49 -4.49; Si -0.21 0.86 -2.80; H -0.72 -0.04 -3.90; H -0.77 2.15 -3.35; H -0.21 -0.45 -1.88"}], "lowest_complexes_found": [{"what": "the products' complex", "enthalpy_over_the_free_reactants_at_298_K_kJ_mol": {"ωB97M-V": 18.9, "PW6B95-D3(BJ)": 21.6, "PBE0-D3(BJ)": 23.5, "r²SCAN-D4": 29.3, "range": "10.4 kJ/mol, 45% of their mean size", "signs": "agree"}, "entropy_at_298_K_J_mol_K": -185.1, "parting": ["Ti–O 2.14 Å, order 0.29", "Si–H 2.08 Å, order 0.18"], "forming": ["Ti–H 1.75 Å, order 0.72", "Si–O 1.70 Å, order 0.87"], "charge_on_the_first_reactants_atoms_e": 0.06}]}], "rates": {"°C": [100, 200, 300, 400], "log10_rate_constant_cm3_per_molecule_and_s": {"ωB97M-V": [-22.7, -21.3, -20.3, -19.6], "PW6B95-D3(BJ)": [-21.9, -20.7, -19.8, -19.2], "PBE0-D3(BJ)": [-22.2, -20.9, -20.0, -19.3], "r²SCAN-D4": [-23.0, -21.5, -20.5, -19.8], "range": [1.1, 0.8, 0.7, 0.6]}, "ωB97M-V_log10_chance_per_collision": [-13.2, -11.8, -10.9, -10.3], "ωB97M-V_limited_at_300_°C_by": "a saddle", "ωB97M-V_tunnelling_factor_at_the_highest_saddle": [1.0, 1.0, 1.0, 1.0]}, "run_times": ["search over shapes, conformers and spins, with the learned potential OrbMol-v2, 2 runs (35 to 45 atoms): 221 to 238 s each on 16 vCPUs (AMD EPYC).", "ωB97X-D3(BJ) relaxations and vibrations, and single points in four functionals, in PySCF (45 atoms): 8,391 s on 32 vCPUs (Intel Xeon).", "search over shapes, conformers and spins, with the learned potential OrbMol-v2, 2 runs (8 to 18 atoms): 16 to 49 s each on 4 vCPUs (AMD EPYC, Intel Xeon).", "ωB97X-D3(BJ) relaxations and vibrations, and single points in four functionals, in PySCF (8 atoms): 60 s on 4 vCPUs (AMD EPYC).", "ωB97X-D3(BJ) relaxations and vibrations, and single points in four functionals, in PySCF (35 atoms): 4,682 s on 16 vCPUs (AMD EPYC).", "ωB97X-D3(BJ) relaxations and vibrations, and single points in four functionals, in PySCF (18 atoms): 673 s on 8 vCPUs (AMD EPYC).", "search for a reaction's path, with the learned potential OrbMol-v2 (53 atoms): 5,350 s on 16 vCPUs (Intel Xeon).", "ωB97X-D3(BJ) saddle search and vibrations, and single points in four functionals, in PySCF (53 atoms): 28,020 s on 32 vCPUs (Intel Xeon).", "ωB97X-D3(BJ) relaxation of a complex, its vibrations, and single points in four functionals, in PySCF (53 atoms): 19,630 s on 32 vCPUs (AMD EPYC).", "search for a reaction's path, with the learned potential OrbMol-v2 (53 atoms): 5,023 s on 32 vCPUs (AMD EPYC)."]}